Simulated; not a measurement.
{"formula": "SnCO3", "space_group": "Pnma", "property": "infrared spectrum", "method": {"name": "r²SCAN+rVV10, from the harmonic vibrations at Γ and the Born charges, with the response to a field in r²SCAN", "program": "dft", "known_error": "In our tests of r²SCAN on 200 measured infrared and Raman lines of 41 crystals, half of the frequencies were within 1.6% and nine in ten within 7%, soft ones worst, but no intensity was compared with a measurement."}, "notes": ["By symmetry, the optical modes are 9Ag + 6B1g + 9B2g + 6B3g, seen in Raman spectra alone; 8B1u + 5B2u + 8B3u, seen in infrared spectra alone; and 6Au, seen in neither.", "Only a few kinds of bond are examined in naming a mode's motion, so it may also stretch others.", "The lines are at their harmonic, transverse frequencies, and a negative one is imaginary. Stability away from Γ wasn't calculated. Intensities are areas, averaged over directions and for a mole of the formula as it's written. A relative one has the largest as 100, and is null where symmetry forbids the line. Brackets give the direction of the field that is absorbed. Only the main shares of the kinetic energy are given.", "The values leave out spin–orbit coupling.", "The remaining notes are on the crystal's structure and ground state.", "The gap in r²SCAN+rVV10 is typically 20 to 30% too narrow, by our tests."], "caution": "Some of these results are doubtful; see the notes after them.", "structure": {"cell": {"a": 5.903, "b": 5.136, "c": 9.011}, "sites": [["Sn", "4c", 0.2492, 0.25, 0.0744], ["C", "4c", 0.3915, 0.25, 0.6705], ["O", "4c", 0.3975, 0.25, 0.5255], ["O", "8d", 0.116, 0.5322, 0.2392]], "relaxed_in": "r²SCAN+rVV10", "starting_structure": "a guess, made by putting other elements into another crystal's structure, and relaxing or resizing it with learned potentials"}, "values": {"infrared_active_lines": 21, "strongest_line_cm-1": 1499, "its_intensity_km_per_mol": 1969, "total_intensity_km_per_mol": 4129, "highest_polar_longitudinal_frequency_cm-1": 1608, "lines": [{"frequency_cm-1": -18, "symmetry": "Au", "relative_intensity": null, "raman_active": false, "kinetic_energy": "Sn 68%, O 26%"}, {"frequency_cm-1": 43, "symmetry": "Ag", "relative_intensity": null, "raman_active": true, "kinetic_energy": "Sn 54%, O 40%"}, {"frequency_cm-1": 48, "symmetry": "B3g", "relative_intensity": null, "raman_active": true, "kinetic_energy": "Sn 82%"}, {"frequency_cm-1": 51, "symmetry": "B2u (∥ b)", "relative_intensity": 6, "raman_active": false, "kinetic_energy": "O 89%", "motion": "turns CO₃ groups"}, {"frequency_cm-1": 58, "symmetry": "B1g", "relative_intensity": null, "raman_active": true, "kinetic_energy": "Sn 81%, O 17%"}, {"frequency_cm-1": 58, "symmetry": "B1u (∥ c)", "relative_intensity": 0, "raman_active": false, "kinetic_energy": "Sn 84%"}, {"frequency_cm-1": 68, "symmetry": "B3u (∥ a)", "relative_intensity": 0, "raman_active": false, "kinetic_energy": "O 51%, Sn 40%"}, {"frequency_cm-1": 87, "symmetry": "B2g", "relative_intensity": null, "raman_active": true, "kinetic_energy": "Sn 88%"}, {"frequency_cm-1": 90, "symmetry": "Au", "relative_intensity": null, "raman_active": false, "kinetic_energy": "O 78%, Sn 16%"}, {"frequency_cm-1": 99, "symmetry": "Ag", "relative_intensity": null, "raman_active": true, "kinetic_energy": "Sn 93%"}, {"frequency_cm-1": 102, "symmetry": "B3u (∥ a)", "relative_intensity": 1, "raman_active": false, "kinetic_energy": "O 52%, Sn 44%"}, {"frequency_cm-1": 106, "symmetry": "B1g", "relative_intensity": null, "raman_active": true, "kinetic_energy": "O 94%", "motion": "turns CO₃ groups"}, {"frequency_cm-1": 119, "symmetry": "B2g", "relative_intensity": null, "raman_active": true, "kinetic_energy": "Sn 85%"}, {"frequency_cm-1": 142, "symmetry": "B2u (∥ b)", "relative_intensity": 6, "raman_active": false, "kinetic_energy": "O 80%, Sn 16%"}, {"frequency_cm-1": 144, "symmetry": "Ag", "relative_intensity": null, "raman_active": true, "kinetic_energy": "O 76%", "motion": "shifts CO₃ groups"}, {"frequency_cm-1": 180, "symmetry": "B1u (∥ c)", "relative_intensity": 4, "raman_active": false, "kinetic_energy": "O 62%, Sn 25%", "motion": "shifts CO₃ groups"}, {"frequency_cm-1": 202, "symmetry": "B3g", "relative_intensity": null, "raman_active": true, "kinetic_energy": "O 79%", "motion": "shifts CO₃ groups"}, {"frequency_cm-1": 204, "symmetry": "Ag", "relative_intensity": null, "raman_active": true, "kinetic_energy": "O 50%, Sn 34%, C 16%", "motion": "shifts CO₃ groups"}, {"frequency_cm-1": 212, "symmetry": "B1g", "relative_intensity": null, "raman_active": true, "kinetic_energy": "O 80%", "motion": "shifts CO₃ groups"}, {"frequency_cm-1": 212, "symmetry": "B2g", "relative_intensity": null, "raman_active": true, "kinetic_energy": "O 81%, C 17%", "motion": "shifts CO₃ groups"}, {"frequency_cm-1": 217, "symmetry": "Au", "relative_intensity": null, "raman_active": false, "kinetic_energy": "O 85%", "motion": "turns CO₃ groups"}, {"frequency_cm-1": 221, "symmetry": "B3g", "relative_intensity": null, "raman_active": true, "kinetic_energy": "O 92%", "motion": "turns CO₃ groups"}, {"frequency_cm-1": 233, "symmetry": "B2g", "relative_intensity": null, "raman_active": true, "kinetic_energy": "O 73%, C 19%", "motion": "shifts CO₃ groups"}, {"frequency_cm-1": 233, "symmetry": "B3u (∥ a)", "relative_intensity": 6, "raman_active": false, "kinetic_energy": "O 49%, Sn 34%, C 17%", "motion": "shifts CO₃ groups"}, {"frequency_cm-1": 237, "symmetry": "B1u (∥ c)", "relative_intensity": 7, "raman_active": false, "kinetic_energy": "O 91%", "motion": "turns CO₃ groups"}, {"frequency_cm-1": 259, "symmetry": "Ag", "relative_intensity": null, "raman_active": true, "kinetic_energy": "O 84%", "motion": "turns CO₃ groups"}, {"frequency_cm-1": 275, "symmetry": "B3u (∥ a)", "relative_intensity": 4, "raman_active": false, "kinetic_energy": "O 77%, Sn 16%", "motion": "turns CO₃ groups"}, {"frequency_cm-1": 280, "symmetry": "B1u (∥ c)", "relative_intensity": 0, "raman_active": false, "kinetic_energy": "O 64%, C 19%, Sn 17%", "motion": "shifts CO₃ groups"}, {"frequency_cm-1": 291, "symmetry": "B2u (∥ b)", "relative_intensity": 12, "raman_active": false, "kinetic_energy": "O 89%", "motion": "turns CO₃ groups"}, {"frequency_cm-1": 309, "symmetry": "B2g", "relative_intensity": null, "raman_active": true, "kinetic_energy": "O 78%, Sn 16%", "motion": "turns CO₃ groups"}, {"frequency_cm-1": 315, "symmetry": "Au", "relative_intensity": null, "raman_active": false, "kinetic_energy": "O 96%", "motion": "turns CO₃ groups"}, {"frequency_cm-1": 318, "symmetry": "B1g", "relative_intensity": null, "raman_active": true, "kinetic_energy": "O 94%", "motion": "turns CO₃ groups"}, {"frequency_cm-1": 328, "symmetry": "B3g", "relative_intensity": null, "raman_active": true, "kinetic_energy": "O 97%", "motion": "turns CO₃ groups"}, {"frequency_cm-1": 677, "symmetry": "Au", "relative_intensity": null, "raman_active": false, "kinetic_energy": "O 91%", "motion": "bends CO₃ groups"}, {"frequency_cm-1": 678, "symmetry": "B2u (∥ b)", "relative_intensity": 3, "raman_active": false, "kinetic_energy": "O 91%", "motion": "bends CO₃ groups"}, {"frequency_cm-1": 683, "symmetry": "B3g", "relative_intensity": null, "raman_active": true, "kinetic_energy": "O 92%", "motion": "bends CO₃ groups"}, {"frequency_cm-1": 686, "symmetry": "B1g", "relative_intensity": null, "raman_active": true, "kinetic_energy": "O 92%", "motion": "bends CO₃ groups"}, {"frequency_cm-1": 700, "symmetry": "Ag", "relative_intensity": null, "raman_active": true, "kinetic_energy": "O 93%", "motion": "bends CO₃ groups"}, {"frequency_cm-1": 700, "symmetry": "B1u (∥ c)", "relative_intensity": 2, "raman_active": false, "kinetic_energy": "O 93%", "motion": "bends CO₃ groups"}, {"frequency_cm-1": 711, "symmetry": "B2g", "relative_intensity": null, "raman_active": true, "kinetic_energy": "O 94%", "motion": "bends CO₃ groups"}, {"frequency_cm-1": 716, "symmetry": "B3u (∥ a)", "relative_intensity": 0, "raman_active": false, "kinetic_energy": "O 92%", "motion": "bends CO₃ groups"}, {"frequency_cm-1": 836, "symmetry": "B3u (∥ a)", "relative_intensity": 3, "raman_active": false, "kinetic_energy": "C 76%, O 24%", "motion": "bends CO₃ groups"}, {"frequency_cm-1": 836, "symmetry": "Ag", "relative_intensity": null, "raman_active": true, "kinetic_energy": "C 77%, O 23%", "motion": "bends CO₃ groups"}, {"frequency_cm-1": 852, "symmetry": "B1u (∥ c)", "relative_intensity": 0, "raman_active": false, "kinetic_energy": "C 77%, O 23%", "motion": "bends CO₃ groups"}, {"frequency_cm-1": 853, "symmetry": "B2g", "relative_intensity": null, "raman_active": true, "kinetic_energy": "C 77%, O 23%", "motion": "bends CO₃ groups"}, {"frequency_cm-1": 1065, "symmetry": "B2g", "relative_intensity": null, "raman_active": true, "kinetic_energy": "O 99%", "motion": "stretches C–O symmetrically"}, {"frequency_cm-1": 1066, "symmetry": "Ag", "relative_intensity": null, "raman_active": true, "kinetic_energy": "O 98%", "motion": "stretches C–O symmetrically"}, {"frequency_cm-1": 1066, "symmetry": "B1u (∥ c)", "relative_intensity": 2, "raman_active": false, "kinetic_energy": "O 99%", "motion": "stretches C–O symmetrically"}, {"frequency_cm-1": 1069, "symmetry": "B3u (∥ a)", "relative_intensity": 0, "raman_active": false, "kinetic_energy": "O 99%", "motion": "stretches C–O symmetrically"}, {"frequency_cm-1": 1363, "symmetry": "B1u (∥ c)", "relative_intensity": 48, "raman_active": false, "kinetic_energy": "C 71%, O 29%", "motion": "stretches C–O antisymmetrically"}, {"frequency_cm-1": 1372, "symmetry": "Ag", "relative_intensity": null, "raman_active": true, "kinetic_energy": "C 72%, O 28%", "motion": "stretches C–O antisymmetrically"}, {"frequency_cm-1": 1398, "symmetry": "B2g", "relative_intensity": null, "raman_active": true, "kinetic_energy": "C 70%, O 29%", "motion": "stretches C–O antisymmetrically"}, {"frequency_cm-1": 1400, "symmetry": "B3u (∥ a)", "relative_intensity": 4, "raman_active": false, "kinetic_energy": "C 70%, O 30%", "motion": "stretches C–O antisymmetrically"}, {"frequency_cm-1": 1448, "symmetry": "Au", "relative_intensity": null, "raman_active": false, "kinetic_energy": "C 75%, O 25%", "motion": "stretches C–O antisymmetrically"}, {"frequency_cm-1": 1450, "symmetry": "B3g", "relative_intensity": null, "raman_active": true, "kinetic_energy": "C 75%, O 25%", "motion": "stretches C–O antisymmetrically"}, {"frequency_cm-1": 1484, "symmetry": "B1g", "relative_intensity": null, "raman_active": true, "kinetic_energy": "C 75%, O 25%", "motion": "stretches C–O antisymmetrically"}, {"frequency_cm-1": 1499, "symmetry": "B2u (∥ b)", "relative_intensity": 100, "raman_active": false, "kinetic_energy": "C 75%, O 24%", "motion": "stretches C–O antisymmetrically"}]}, "ground_state": {"method": "r²SCAN+rVV10", "program": "dft", "energy_above_hull_meV_per_atom": 174, "magnetic_order": "none"}, "notes_on_the_results": {"notes": ["The Born charges, as means over directions and each element's atoms, are 3.10 for Sn, 2.15 for C and −1.75 for O. A line's dipole needn't follow from the mean Born charges, since their principal values run from −0.04 to 3.82 for C and from −2.93 to −0.61 for O.", "The polar mode at 51 cm⁻¹ is so soft that a small error in the forces would move it far.", "The lowest vibration at Γ, at 18i cm⁻¹, is too near zero to tell whether the crystal would distort.", "The remaining notes are on the crystal's structure and ground state.", "Learned potentials relaxed some other structures of this formula and put them higher, and DFT didn't calculate them, so one may still be lower."]}, "run_times": {"this_property": ["r²SCAN+rVV10 finite-difference Γ-point phonons with their ground state (20 atoms, 36 k-points): 97 s on 16 vCPUs (Intel Xeon).", "r²SCAN DFPT permittivity and Born charges with their ground state (20 atoms, 36 k-points, further k-points of its own for the field's response): 17 s on 16 vCPUs (Intel Xeon).", "Together these used 30 vCPU-minutes."]}}